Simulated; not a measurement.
{"series": "Selective deposition: each precursor on a layer of aniline on bare Mo(110)", "what_changes": "the precursor", "about": "These values are gathered from the members' own records, and the series may have further members that aren't given here. A pair of members is compared in the methods that have both. The methods disagree on it if two put it in opposite orders, each by more than any stated margin, and it's otherwise too close to tell if one is within that margin. Signs are counted likewise. A percentage is null where the mean size is within the margin. Agreement between methods doesn't show that they're right.", "quantities": [{"quantity": "the whole precursor's adsorption energy on the full layer, in eV", "methods_and_checks": ["Plane-wave PAW DFT on slabs in the DFT code. Learned potentials proposed the structures, r²SCAN+rVV10 converged them, and any other method is a single point on those. Energies have no zero-point terms. Each member has the fastest of its searched reactions, by transition-state theory at 250 °C and 10 Pa, so the sort can change along the series. A product can fall back until its by-product leaves, or until a further step uses it up, which is assumed to take a second. An H atom that splits off an arriving molecule on a metal is assumed not to return. The layer is one packing in a small periodic cell, on an ideal slab, and a missing molecule repeats in every cell. A real layer has a range of gaps, and boundaries and dirt, and can spread aside to make room. A co-reactant can also change it, as by hydrolysing a silane's remaining ligands. So these numbers don't say whether a real film grows. No barrier in a layer has been checked against a measurement. Forty cases on layers were searched again, from another seed and with twice the effort. In r²SCAN+rVV10, 76 bound states moved by 0.06 eV on average (5% of the binding), and three were lower by 0.2 to 0.9 eV. 126 reactions' tops moved by 0.15 eV (13% of their mean distance from the gas's level): 12 were lower by 0.2 to 1.3 eV, and 14 higher by 0.2 to 1.0. So the fastest rate at 250 °C moved over a hundredfold on 17 of 75 faces. Both searches share their potentials and their rules for sites, and can miss the same path. These are calculated steps on ideal slabs, and no forecast of whether or where a film grows, even where the methods agree. A rule that we built on such steps called 22 of 50 published cases of selective deposition rightly (44%), where always saying “no selectivity” gets 25."], "members": [{"member": "Al(iBu)₃ [triisobutylaluminium]", "r²SCAN+rVV10": -1.15, "rev-vdW-DF2": -1.0, "optB88-vdW": -1.32}, {"member": "AlCl₃ [aluminium trichloride]", "r²SCAN+rVV10": -1.89, "rev-vdW-DF2": -1.62, "optB88-vdW": -1.78}, {"member": "AlEt₃ [triethylaluminium]", "r²SCAN+rVV10": -1.13, "rev-vdW-DF2": -0.9, "optB88-vdW": -1.14}, {"member": "GaCl₃ [gallium trichloride]", "r²SCAN+rVV10": -1.56, "rev-vdW-DF2": -1.34, "optB88-vdW": -1.46}, {"member": "GaMe₃ [trimethylgallium]", "r²SCAN+rVV10": -0.71, "rev-vdW-DF2": -0.6, "optB88-vdW": -0.76}, {"member": "Hf(NMe₂)₄ [tetrakis(dimethylamido)hafnium]", "r²SCAN+rVV10": -0.89, "rev-vdW-DF2": -0.76, "optB88-vdW": -1.03}, {"member": "HfCl₄ [hafnium tetrachloride]", "r²SCAN+rVV10": -0.71, "rev-vdW-DF2": -0.53, "optB88-vdW": -0.69}, {"member": "InCp [(cyclopentadienyl)indium]", "r²SCAN+rVV10": -0.57, "rev-vdW-DF2": -0.49, "optB88-vdW": -0.63}, {"member": "InMe₃ [trimethylindium]", "r²SCAN+rVV10": -0.81, "rev-vdW-DF2": -0.66, "optB88-vdW": -0.83}, {"member": "Mo(CO)₆ [hexacarbonylmolybdenum]", "r²SCAN+rVV10": -0.53, "optB88-vdW": -0.6}, {"member": "Mo(C₆H₆)₂ [bis(benzene)molybdenum]", "r²SCAN+rVV10": -0.65, "rev-vdW-DF2": -0.54, "optB88-vdW": -0.71}, {"member": "Mo(MeCp)(CO)₂(NO) [dicarbonyl(methylcyclopentadienyl)(nitrosyl)molybdenum]", "r²SCAN+rVV10": -0.75, "rev-vdW-DF2": -0.62, "optB88-vdW": -0.85}, {"member": "Mo(NMe₂)₄ [tetrakis(dimethylamido)molybdenum]", "r²SCAN+rVV10": -0.76, "rev-vdW-DF2": -0.67, "optB88-vdW": -0.9}, {"member": "Mo(NtBu)₂(NMe₂)₂ [bis(tert-butylimido)bis(dimethylamido)molybdenum]", "r²SCAN+rVV10": -0.95, "rev-vdW-DF2": -0.76, "optB88-vdW": -1.09}, {"member": "Mo(cht)(CO)₃ [tricarbonyl(cycloheptatriene)molybdenum]", "r²SCAN+rVV10": -0.75, "rev-vdW-DF2": -0.62, "optB88-vdW": -0.82}, {"member": "MoCl₅ [molybdenum pentachloride]", "note": "It's held by a transfer of charge, with no bond, and so this depends on its coverage.", "r²SCAN+rVV10": -2.32, "rev-vdW-DF2": -1.84, "optB88-vdW": -2.09}, {"member": "MoCp₂H₂ [bis(cyclopentadienyl)dihydridomolybdenum]", "rev-vdW-DF2": -0.68, "optB88-vdW": -0.86}, {"member": "MoF₆ [molybdenum hexafluoride]", "note": "It's held by a transfer of charge, with no bond, and so this depends on its coverage.", "r²SCAN+rVV10": -2.11, "rev-vdW-DF2": -1.71, "optB88-vdW": -1.95}, {"member": "MoOCl₄ [tetrachlorooxomolybdenum]", "note": "It's held by a transfer of charge, with no bond, and so this depends on its coverage.", "r²SCAN+rVV10": -2.67, "rev-vdW-DF2": -2.23, "optB88-vdW": -2.47}, {"member": "MoO₂(acac)₂ [bis(acetylacetonato)dioxomolybdenum]", "r²SCAN+rVV10": -1.18, "rev-vdW-DF2": -1.03, "optB88-vdW": -1.34}, {"member": "MoO₂Br₂ [dibromodioxomolybdenum]", "r²SCAN+rVV10": -1.41, "rev-vdW-DF2": -0.91, "optB88-vdW": -1.04}, {"member": "MoO₂Cl₂ [dichlorodioxomolybdenum]", "note": "It's held by a transfer of charge, with no bond, and so this depends on its coverage.", "r²SCAN+rVV10": -1.15, "rev-vdW-DF2": -0.97, "optB88-vdW": -1.16}, {"member": "Ru(EtCp)₂ [bis(ethylcyclopentadienyl)ruthenium]", "r²SCAN+rVV10": -0.81, "rev-vdW-DF2": -0.69, "optB88-vdW": -0.89}, {"member": "Ru(tmm)(CO)₃ [tricarbonyl(trimethylenemethane)ruthenium]", "r²SCAN+rVV10": -0.54, "rev-vdW-DF2": -0.43, "optB88-vdW": -0.6}, {"member": "Si(NCO)₄ [tetrakis(isocyanato)silane]", "r²SCAN+rVV10": -0.79, "rev-vdW-DF2": -0.65, "optB88-vdW": -0.86}, {"member": "Si(OH)(OtBu)₃ [tris(tert-butoxy)(hydroxy)silane]", "r²SCAN+rVV10": -1.01, "rev-vdW-DF2": -0.84, "optB88-vdW": -1.17}, {"member": "SiH₂(NEt₂)₂ [bis(diethylamino)silane]", "r²SCAN+rVV10": -0.78, "rev-vdW-DF2": -0.68, "optB88-vdW": -0.92}, {"member": "TaCl₅ [tantalum pentachloride]", "r²SCAN+rVV10": -1.09, "rev-vdW-DF2": -0.87, "optB88-vdW": -1.03}, {"member": "ZnEt₂ [diethylzinc]", "r²SCAN+rVV10": -0.65, "rev-vdW-DF2": -0.53, "optB88-vdW": -0.7}]}, {"quantity": "the energy of the fastest reaction's top on the full layer, from the reactants, in eV", "methods_and_checks": ["Plane-wave PAW DFT on slabs in the DFT code. Learned potentials proposed the structures, r²SCAN+rVV10 converged them, and any other method is a single point on those. Energies have no zero-point terms. Each member has the fastest of its searched reactions, by transition-state theory at 250 °C and 10 Pa, so the sort can change along the series. A product can fall back until its by-product leaves, or until a further step uses it up, which is assumed to take a second. An H atom that splits off an arriving molecule on a metal is assumed not to return. The layer is one packing in a small periodic cell, on an ideal slab, and a missing molecule repeats in every cell. A real layer has a range of gaps, and boundaries and dirt, and can spread aside to make room. A co-reactant can also change it, as by hydrolysing a silane's remaining ligands. So these numbers don't say whether a real film grows. No barrier in a layer has been checked against a measurement. Forty cases on layers were searched again, from another seed and with twice the effort. In r²SCAN+rVV10, 76 bound states moved by 0.06 eV on average (5% of the binding), and three were lower by 0.2 to 0.9 eV. 126 reactions' tops moved by 0.15 eV (13% of their mean distance from the gas's level): 12 were lower by 0.2 to 1.3 eV, and 14 higher by 0.2 to 1.0. So the fastest rate at 250 °C moved over a hundredfold on 17 of 75 faces. Both searches share their potentials and their rules for sites, and can miss the same path. These are calculated steps on ideal slabs, and no forecast of whether or where a film grows, even where the methods agree. A rule that we built on such steps called 22 of 50 published cases of selective deposition rightly (44%), where always saying “no selectivity” gets 25."], "members": [{"member": "Al(iBu)₃ [triisobutylaluminium]", "note": "[C₆H₅N]H* + Al(iBu)₃ → [C₆H₅N]Al(iBu)₂* + isobutane, where the inhibitor's group is in square brackets.", "r²SCAN+rVV10": 0.0, "rev-vdW-DF2": 0.14, "optB88-vdW": -0.07}, {"member": "AlCl₃ [aluminium trichloride]", "note": "[C₆H₅N]H* + AlCl₃ → [C₆H₅N]AlCl₂* + HCl, where the inhibitor's group is in square brackets. Its top is a constrained structure, and no saddle. Its products apart lie higher still.", "r²SCAN+rVV10": 0.2, "rev-vdW-DF2": 0.34, "optB88-vdW": 0.25}, {"member": "AlEt₃ [triethylaluminium]", "note": "[C₆H₅N]H* + AlEt₃ → [C₆H₅N]AlEt₂* + C₂H₆, where the inhibitor's group is in square brackets.", "r²SCAN+rVV10": 0.03, "rev-vdW-DF2": 0.21, "optB88-vdW": 0.05}, {"member": "GaCl₃ [gallium trichloride]", "note": "GaCl₃ → GaCl₂* + Cl*. Its top is a constrained structure, and no saddle. Somewhere on its path inhibitors have moved across the face, with no barrier calculated for that.", "rev-vdW-DF2": -0.76, "optB88-vdW": -1.05}, {"member": "GaMe₃ [trimethylgallium]", "note": "[C₆H₅N]H* + GaMe₃ → [C₆H₅N]GaMe₂* + CH₄, where the inhibitor's group is in square brackets.", "r²SCAN+rVV10": 0.79, "rev-vdW-DF2": 0.94, "optB88-vdW": 0.84}, {"member": "Hf(NMe₂)₄ [tetrakis(dimethylamido)hafnium]", "note": "[C₆H₅N]H* + Hf(NMe₂)₄ → [C₆H₅N]Hf(NMe₂)₃* + HNMe₂, where the inhibitor's group is in square brackets.", "r²SCAN+rVV10": 0.53, "rev-vdW-DF2": 0.83, "optB88-vdW": 0.55}, {"member": "HfCl₄ [hafnium tetrachloride]", "note": "HfCl₄ → HfCl₃* + Cl*. Somewhere on its path inhibitors have moved across the face, with no barrier calculated for that.", "r²SCAN+rVV10": 0.38, "rev-vdW-DF2": 0.44, "optB88-vdW": 0.04}, {"member": "InCp [(cyclopentadienyl)indium]", "note": "[C₆H₅N]H* + InCp → [C₆H₅N]In* + CpH, where the inhibitor's group is in square brackets.", "r²SCAN+rVV10": 1.17, "rev-vdW-DF2": 1.21, "optB88-vdW": 1.08}, {"member": "InMe₃ [trimethylindium]", "note": "[C₆H₅N]H* + InMe₃ → [C₆H₅N]InMe₂* + CH₄, where the inhibitor's group is in square brackets.", "r²SCAN+rVV10": 0.61, "rev-vdW-DF2": 0.79, "optB88-vdW": 0.67}, {"member": "Mo(CO)₆ [hexacarbonylmolybdenum]", "note": "Mo(CO)₆ → Mo(CO)₅* + CO*.", "r²SCAN+rVV10": 0.83, "rev-vdW-DF2": 1.05, "optB88-vdW": 0.94}, {"member": "Mo(C₆H₆)₂ [bis(benzene)molybdenum]", "note": "Mo(C₆H₆)₂ → C₁₂H₁₁Mo* + H*, by C–H scission. Somewhere on its path inhibitors have moved across the face, with no barrier calculated for that.", "r²SCAN+rVV10": 1.47, "rev-vdW-DF2": 1.5, "optB88-vdW": 1.08}, {"member": "Mo(MeCp)(CO)₂(NO) [dicarbonyl(methylcyclopentadienyl)(nitrosyl)molybdenum]", "note": "Mo(MeCp)(CO)₂(NO) → O* + C₈H₇MoNO₂*. Somewhere on its path inhibitors have moved across the face, with no barrier calculated for that. Somewhere on its path other bonds changed too, or an inhibitor was pushed up.", "rev-vdW-DF2": 0.0, "optB88-vdW": -0.17}, {"member": "Mo(NMe₂)₄ [tetrakis(dimethylamido)molybdenum]", "note": "[C₆H₅N]H* + Mo(NMe₂)₄ → [C₆H₅N]Mo(NMe₂)₃* + HNMe₂, where the inhibitor's group is in square brackets.", "r²SCAN+rVV10": 0.96, "rev-vdW-DF2": 1.14, "optB88-vdW": 0.82}, {"member": "Mo(NtBu)₂(NMe₂)₂ [bis(tert-butylimido)bis(dimethylamido)molybdenum]", "note": "[C₆H₅N]H* + Mo(NtBu)₂(NMe₂)₂ → [C₆H₅N]Mo(NtBu)₂(NMe₂)* + HNMe₂, where the inhibitor's group is in square brackets. Its top is a constrained structure, and no saddle.", "r²SCAN+rVV10": 0.69, "rev-vdW-DF2": 0.97, "optB88-vdW": 0.66}, {"member": "Mo(cht)(CO)₃ [tricarbonyl(cycloheptatriene)molybdenum]", "note": "Mo(cht)(CO)₃ → Mo(cht)(CO)₂* + CO*. Its top is a constrained structure, and no saddle.", "r²SCAN+rVV10": 1.84, "rev-vdW-DF2": 2.1, "optB88-vdW": 2.0}, {"member": "MoCl₅ [molybdenum pentachloride]", "note": "[C₆H₅N]H* + MoCl₅ → [C₆H₅N]MoCl₄* + HCl, where the inhibitor's group is in square brackets.", "rev-vdW-DF2": -0.34, "optB88-vdW": -0.61}, {"member": "MoCp₂H₂ [bis(cyclopentadienyl)dihydridomolybdenum]", "note": "MoCp₂H₂ → C₁₀H₁₁Mo* + H*, by C–H scission. Its top is a constrained structure, and no saddle.", "r²SCAN+rVV10": 1.71, "rev-vdW-DF2": 1.69, "optB88-vdW": 1.54}, {"member": "MoF₆ [molybdenum hexafluoride]", "note": "MoF₆ → MoF₄* + F* + F*. Somewhere on its path inhibitors have moved across the face, with no barrier calculated for that.", "r²SCAN+rVV10": -1.29, "rev-vdW-DF2": -0.38, "optB88-vdW": -0.98}, {"member": "MoOCl₄ [tetrachlorooxomolybdenum]", "note": "MoOCl₄ → MoCl₄* + O*. Its top is a constrained structure, and no saddle.", "r²SCAN+rVV10": -1.28, "optB88-vdW": -0.78}, {"member": "MoO₂(acac)₂ [bis(acetylacetonato)dioxomolybdenum]", "note": "MoO₂(acac)₂ → MoO(acac)₂* + O*. Its top is a constrained structure, and no saddle.", "r²SCAN+rVV10": -0.28, "rev-vdW-DF2": 0.07, "optB88-vdW": -0.25}, {"member": "MoO₂Br₂ [dibromodioxomolybdenum]", "note": "[C₆H₅N]H* + MoO₂Br₂ → [C₆H₅N]MoO₂Br* + HBr, where the inhibitor's group is in square brackets.", "r²SCAN+rVV10": 0.49, "rev-vdW-DF2": 0.6, "optB88-vdW": 0.39}, {"member": "MoO₂Cl₂ [dichlorodioxomolybdenum]", "note": "MoO₂Cl₂ → MoOCl₂* + O*. Somewhere on its path inhibitors have moved across the face, with no barrier calculated for that.", "r²SCAN+rVV10": -1.02, "rev-vdW-DF2": -0.48, "optB88-vdW": -0.57}, {"member": "Ru(EtCp)₂ [bis(ethylcyclopentadienyl)ruthenium]", "note": "Ru(EtCp)₂ → C₁₄H₁₇Ru* + H*, by C–H scission, where the product has changes beyond this equation (1 C–H bond formed with the surface's H). Its product has no bond to the surface, and may desorb. Somewhere on its path other bonds changed too, or an inhibitor was pushed up.", "r²SCAN+rVV10": 1.8, "rev-vdW-DF2": 1.91, "optB88-vdW": 1.74}, {"member": "Ru(tmm)(CO)₃ [tricarbonyl(trimethylenemethane)ruthenium]", "note": "Ru(tmm)(CO)₃ → Ru(tmm)(CO)₂* + CO*. Its top is a constrained structure, and no saddle. Somewhere on its path inhibitors have moved across the face, with no barrier calculated for that.", "r²SCAN+rVV10": 0.61, "rev-vdW-DF2": 0.89, "optB88-vdW": 0.86}, {"member": "Si(NCO)₄ [tetrakis(isocyanato)silane]", "note": "[C₆H₅N]H* + Si(NCO)₄ → [C₆H₅N]Si(NCO)₃* + HNCO, where the inhibitor's group is in square brackets. It rises to its products."}, {"member": "Si(OH)(OtBu)₃ [tris(tert-butoxy)(hydroxy)silane]", "note": "[C₆H₆N]* + Si(OH)(OtBu)₃ → OH* + [C₆H₆N]Si(OtBu)₃*, where the inhibitor's group is in square brackets.", "r²SCAN+rVV10": 1.56, "rev-vdW-DF2": 1.71, "optB88-vdW": 1.37}, {"member": "SiH₂(NEt₂)₂ [bis(diethylamino)silane]", "note": "[C₆H₅N]H* + SiH₂(NEt₂)₂ → [C₆H₅N]SiH₂(NEt₂)* + HNEt₂, where the inhibitor's group is in square brackets.", "r²SCAN+rVV10": 0.89, "rev-vdW-DF2": 0.92, "optB88-vdW": 0.7}, {"member": "TaCl₅ [tantalum pentachloride]", "note": "[C₆H₅N]H* + TaCl₅ → [C₆H₅N]TaCl₄* + HCl, where the inhibitor's group is in square brackets.", "r²SCAN+rVV10": 0.16, "rev-vdW-DF2": 0.26, "optB88-vdW": 0.01}, {"member": "ZnEt₂ [diethylzinc]", "note": "[C₆H₅N]H* + ZnEt₂ → [C₆H₅N]ZnEt* + C₂H₆, where the inhibitor's group is in square brackets.", "r²SCAN+rVV10": 0.76, "rev-vdW-DF2": 1.01, "optB88-vdW": 0.91}]}, {"quantity": "the whole precursor's adsorption energy on the layer with one molecule missing, in eV", "methods_and_checks": ["Plane-wave PAW DFT on slabs in the DFT code. Learned potentials proposed the structures, r²SCAN+rVV10 converged them, and any other method is a single point on those. Energies have no zero-point terms. Each member has the fastest of its searched reactions, by transition-state theory at 250 °C and 10 Pa, so the sort can change along the series. A product can fall back until its by-product leaves, or until a further step uses it up, which is assumed to take a second. An H atom that splits off an arriving molecule on a metal is assumed not to return. The layer is one packing in a small periodic cell, on an ideal slab, and a missing molecule repeats in every cell. A real layer has a range of gaps, and boundaries and dirt, and can spread aside to make room. A co-reactant can also change it, as by hydrolysing a silane's remaining ligands. So these numbers don't say whether a real film grows. No barrier in a layer has been checked against a measurement. Forty cases on layers were searched again, from another seed and with twice the effort. In r²SCAN+rVV10, 76 bound states moved by 0.06 eV on average (5% of the binding), and three were lower by 0.2 to 0.9 eV. 126 reactions' tops moved by 0.15 eV (13% of their mean distance from the gas's level): 12 were lower by 0.2 to 1.3 eV, and 14 higher by 0.2 to 1.0. So the fastest rate at 250 °C moved over a hundredfold on 17 of 75 faces. Both searches share their potentials and their rules for sites, and can miss the same path. These are calculated steps on ideal slabs, and no forecast of whether or where a film grows, even where the methods agree. A rule that we built on such steps called 22 of 50 published cases of selective deposition rightly (44%), where always saying “no selectivity” gets 25."], "members": [{"member": "Al(iBu)₃ [triisobutylaluminium]", "r²SCAN+rVV10": -1.89, "rev-vdW-DF2": -1.59, "optB88-vdW": -1.86}, {"member": "AlCl₃ [aluminium trichloride]", "r²SCAN+rVV10": -3.31, "rev-vdW-DF2": -3.04, "optB88-vdW": -3.07}, {"member": "AlEt₃ [triethylaluminium]", "r²SCAN+rVV10": -2.23, "rev-vdW-DF2": -1.86, "optB88-vdW": -1.88}, {"member": "GaCl₃ [gallium trichloride]", "r²SCAN+rVV10": -1.78, "rev-vdW-DF2": -1.52, "optB88-vdW": -1.69}, {"member": "GaMe₃ [trimethylgallium]", "r²SCAN+rVV10": -1.98, "rev-vdW-DF2": -1.65, "optB88-vdW": -1.65}, {"member": "Hf(NMe₂)₄ [tetrakis(dimethylamido)hafnium]", "r²SCAN+rVV10": -1.11, "rev-vdW-DF2": -0.87, "optB88-vdW": -1.15}, {"member": "HfCl₄ [hafnium tetrachloride]", "r²SCAN+rVV10": -2.9, "rev-vdW-DF2": -2.52, "optB88-vdW": -2.57}, {"member": "InCp [(cyclopentadienyl)indium]", "r²SCAN+rVV10": -1.9, "rev-vdW-DF2": -1.68, "optB88-vdW": -1.65}, {"member": "InMe₃ [trimethylindium]", "r²SCAN+rVV10": -2.16, "rev-vdW-DF2": -1.87, "optB88-vdW": -1.95}, {"member": "Mo(CO)₆ [hexacarbonylmolybdenum]", "r²SCAN+rVV10": -0.65, "rev-vdW-DF2": -0.48, "optB88-vdW": -0.67}, {"member": "Mo(C₆H₆)₂ [bis(benzene)molybdenum]", "r²SCAN+rVV10": -1.59, "rev-vdW-DF2": -1.29, "optB88-vdW": -1.17}, {"member": "Mo(MeCp)(CO)₂(NO) [dicarbonyl(methylcyclopentadienyl)(nitrosyl)molybdenum]", "r²SCAN+rVV10": -6.34, "rev-vdW-DF2": -5.66, "optB88-vdW": -5.6}, {"member": "Mo(NMe₂)₄ [tetrakis(dimethylamido)molybdenum]", "r²SCAN+rVV10": -1.01, "rev-vdW-DF2": -0.84, "optB88-vdW": -1.09}, {"member": "Mo(NtBu)₂(NMe₂)₂ [bis(tert-butylimido)bis(dimethylamido)molybdenum]", "r²SCAN+rVV10": -1.15, "rev-vdW-DF2": -0.91, "optB88-vdW": -1.21}, {"member": "Mo(cht)(CO)₃ [tricarbonyl(cycloheptatriene)molybdenum]", "r²SCAN+rVV10": -5.34, "rev-vdW-DF2": -4.71, "optB88-vdW": -4.54}, {"member": "MoCl₅ [molybdenum pentachloride]", "r²SCAN+rVV10": -6.45, "rev-vdW-DF2": -5.9, "optB88-vdW": -5.85}, {"member": "MoCp₂H₂ [bis(cyclopentadienyl)dihydridomolybdenum]", "r²SCAN+rVV10": -2.22, "rev-vdW-DF2": -1.93, "optB88-vdW": -2.09}, {"member": "MoF₆ [molybdenum hexafluoride]", "note": "No sound bound state of the whole precursor was found, but a pose reacted as DFT relaxed it."}, {"member": "MoOCl₄ [tetrachlorooxomolybdenum]", "r²SCAN+rVV10": -6.16, "rev-vdW-DF2": -5.55, "optB88-vdW": -5.56}, {"member": "MoO₂(acac)₂ [bis(acetylacetonato)dioxomolybdenum]", "r²SCAN+rVV10": -5.44, "rev-vdW-DF2": -4.85, "optB88-vdW": -5.1}, {"member": "MoO₂Br₂ [dibromodioxomolybdenum]", "r²SCAN+rVV10": -5.73, "rev-vdW-DF2": -5.11, "optB88-vdW": -5.17}, {"member": "MoO₂Cl₂ [dichlorodioxomolybdenum]", "r²SCAN+rVV10": -5.66, "rev-vdW-DF2": -5.1, "optB88-vdW": -5.16}, {"member": "Ru(EtCp)₂ [bis(ethylcyclopentadienyl)ruthenium]", "r²SCAN+rVV10": -1.02, "rev-vdW-DF2": -0.75, "optB88-vdW": -0.92}, {"member": "Ru(tmm)(CO)₃ [tricarbonyl(trimethylenemethane)ruthenium]", "r²SCAN+rVV10": -5.31, "rev-vdW-DF2": -4.75, "optB88-vdW": -4.54}, {"member": "Si(NCO)₄ [tetrakis(isocyanato)silane]", "r²SCAN+rVV10": -2.9, "rev-vdW-DF2": -2.57, "optB88-vdW": -2.71}, {"member": "Si(OH)(OtBu)₃ [tris(tert-butoxy)(hydroxy)silane]", "r²SCAN+rVV10": -1.45, "rev-vdW-DF2": -1.23, "optB88-vdW": -1.58}, {"member": "SiH₂(NEt₂)₂ [bis(diethylamino)silane]", "r²SCAN+rVV10": -3.0, "rev-vdW-DF2": -2.57, "optB88-vdW": -2.61}, {"member": "TaCl₅ [tantalum pentachloride]", "r²SCAN+rVV10": -3.87, "rev-vdW-DF2": -3.46, "optB88-vdW": -3.42}, {"member": "ZnEt₂ [diethylzinc]", "r²SCAN+rVV10": -1.95, "rev-vdW-DF2": -1.55, "optB88-vdW": -1.62}]}, {"quantity": "the energy of the fastest reaction's top on the layer with one molecule missing, from the reactants, in eV", "methods_and_checks": ["Plane-wave PAW DFT on slabs in the DFT code. Learned potentials proposed the structures, r²SCAN+rVV10 converged them, and any other method is a single point on those. Energies have no zero-point terms. Each member has the fastest of its searched reactions, by transition-state theory at 250 °C and 10 Pa, so the sort can change along the series. A product can fall back until its by-product leaves, or until a further step uses it up, which is assumed to take a second. An H atom that splits off an arriving molecule on a metal is assumed not to return. The layer is one packing in a small periodic cell, on an ideal slab, and a missing molecule repeats in every cell. A real layer has a range of gaps, and boundaries and dirt, and can spread aside to make room. A co-reactant can also change it, as by hydrolysing a silane's remaining ligands. So these numbers don't say whether a real film grows. No barrier in a layer has been checked against a measurement. Forty cases on layers were searched again, from another seed and with twice the effort. In r²SCAN+rVV10, 76 bound states moved by 0.06 eV on average (5% of the binding), and three were lower by 0.2 to 0.9 eV. 126 reactions' tops moved by 0.15 eV (13% of their mean distance from the gas's level): 12 were lower by 0.2 to 1.3 eV, and 14 higher by 0.2 to 1.0. So the fastest rate at 250 °C moved over a hundredfold on 17 of 75 faces. Both searches share their potentials and their rules for sites, and can miss the same path. These are calculated steps on ideal slabs, and no forecast of whether or where a film grows, even where the methods agree. A rule that we built on such steps called 22 of 50 published cases of selective deposition rightly (44%), where always saying “no selectivity” gets 25."], "members": [{"member": "Al(iBu)₃ [triisobutylaluminium]", "note": "Al(iBu)₃ → Al(iBu)₂* + iBu*.", "r²SCAN+rVV10": -1.47, "rev-vdW-DF2": -1.14, "optB88-vdW": -1.3}, {"member": "AlCl₃ [aluminium trichloride]", "note": "AlCl₃ → its products* (Al–Cl parted). It's taken to have no barrier, which DFT didn't test."}, {"member": "AlEt₃ [triethylaluminium]", "note": "AlEt₃ → AlEt₂* + Et*.", "r²SCAN+rVV10": -1.78, "rev-vdW-DF2": -1.46, "optB88-vdW": -1.48}, {"member": "GaCl₃ [gallium trichloride]", "note": "GaCl₃ → its products* (Ga–Cl parted). It's taken to have no barrier, which DFT didn't test."}, {"member": "GaMe₃ [trimethylgallium]", "note": "GaMe₃ → its products* (Ga–C parted). It's taken to have no barrier, which DFT didn't test."}, {"member": "Hf(NMe₂)₄ [tetrakis(dimethylamido)hafnium]", "note": "Hf(NMe₂)₄ → C₈H₂₃HfN₄* + H*, by C–H scission.", "r²SCAN+rVV10": -0.64, "rev-vdW-DF2": -0.39, "optB88-vdW": -0.53}, {"member": "HfCl₄ [hafnium tetrachloride]", "note": "HfCl₄ → HfCl₃* + Cl*.", "r²SCAN+rVV10": -2.65, "rev-vdW-DF2": -2.28, "optB88-vdW": -2.31}, {"member": "InCp [(cyclopentadienyl)indium]", "note": "InCp → In* + C₅H₅*.", "r²SCAN+rVV10": -1.58, "rev-vdW-DF2": -1.21, "optB88-vdW": -1.09}, {"member": "InMe₃ [trimethylindium]", "note": "InMe₃ → InMe₂* + Me*, where the product has changes beyond this equation (1 more CH₃ parted from the In). It's taken to have no barrier, which DFT didn't test. Somewhere on its path other bonds changed too, or an inhibitor was pushed up."}, {"member": "Mo(CO)₆ [hexacarbonylmolybdenum]", "note": "Mo(CO)₆ → its products* (Mo–C parted). It's taken to have no barrier, which DFT didn't test."}, {"member": "Mo(C₆H₆)₂ [bis(benzene)molybdenum]", "note": "Mo(C₆H₆)₂ → C₁₂H₁₁Mo* + H*, by C–H scission.", "r²SCAN+rVV10": -1.05, "rev-vdW-DF2": -0.88, "optB88-vdW": -0.9}, {"member": "Mo(MeCp)(CO)₂(NO) [dicarbonyl(methylcyclopentadienyl)(nitrosyl)molybdenum]", "note": "Mo(MeCp)(CO)₂(NO) → O* + C₈H₇MoNO₂*.", "r²SCAN+rVV10": -6.26, "rev-vdW-DF2": -5.62, "optB88-vdW": -5.59}, {"member": "Mo(NMe₂)₄ [tetrakis(dimethylamido)molybdenum]", "note": "[C₆H₅N]H* + Mo(NMe₂)₄ → [C₆H₅N]Mo(NMe₂)₃* + HNMe₂, where the inhibitor's group is in square brackets.", "r²SCAN+rVV10": -0.75, "rev-vdW-DF2": -0.53, "optB88-vdW": -0.75}, {"member": "Mo(NtBu)₂(NMe₂)₂ [bis(tert-butylimido)bis(dimethylamido)molybdenum]", "note": "[C₆H₆N]* + Mo(NtBu)₂(NMe₂)₂ → NMe₂* + [C₆H₆N]Mo(NtBu)₂(NMe₂)*, where the inhibitor's group is in square brackets.", "r²SCAN+rVV10": -0.93, "rev-vdW-DF2": -0.63, "optB88-vdW": -0.97}, {"member": "Mo(cht)(CO)₃ [tricarbonyl(cycloheptatriene)molybdenum]", "note": "Mo(cht)(CO)₃ → Mo(cht)(CO)₂* + CO*.", "r²SCAN+rVV10": -4.16, "rev-vdW-DF2": -3.61, "optB88-vdW": -3.39}, {"member": "MoCl₅ [molybdenum pentachloride]", "note": "MoCl₅ → MoCl₄* + Cl*. It's taken to have no barrier, which DFT didn't test."}, {"member": "MoCp₂H₂ [bis(cyclopentadienyl)dihydridomolybdenum]", "note": "MoCp₂H₂ → MoH(C₅H₅)₂* + H*.", "r²SCAN+rVV10": -1.97, "rev-vdW-DF2": -1.62, "optB88-vdW": -1.49}, {"member": "MoF₆ [molybdenum hexafluoride]", "note": "MoF₆ → its products* (Mo–F parted). Its top is a constrained structure, and no saddle.", "r²SCAN+rVV10": -4.44, "rev-vdW-DF2": -3.68, "optB88-vdW": -3.92}, {"member": "MoOCl₄ [tetrachlorooxomolybdenum]", "note": "MoOCl₄ → its products* (Mo–O parted). It's taken to have no barrier, which DFT didn't test."}, {"member": "MoO₂(acac)₂ [bis(acetylacetonato)dioxomolybdenum]", "note": "MoO₂(acac)₂ → C₁₀H₁₃MoO₆* + H*, by C–H scission.", "r²SCAN+rVV10": -4.42, "rev-vdW-DF2": -3.79, "optB88-vdW": -3.87}, {"member": "MoO₂Br₂ [dibromodioxomolybdenum]", "note": "MoO₂Br₂ → its products* (Mo–O parted). It's taken to have no barrier, which DFT didn't test."}, {"member": "MoO₂Cl₂ [dichlorodioxomolybdenum]", "note": "MoO₂Cl₂ → MoO₂Cl* + Cl*.", "r²SCAN+rVV10": -5.55, "rev-vdW-DF2": -4.96, "optB88-vdW": -5.02}, {"member": "Ru(EtCp)₂ [bis(ethylcyclopentadienyl)ruthenium]", "note": "Ru(EtCp)₂ → C₁₄H₁₇Ru* + H*, by C–H scission.", "r²SCAN+rVV10": -0.9, "rev-vdW-DF2": -0.62, "optB88-vdW": -0.73}, {"member": "Ru(tmm)(CO)₃ [tricarbonyl(trimethylenemethane)ruthenium]", "note": "Ru(tmm)(CO)₃ → Ru(tmm)(CO)₂* + CO*. Its top is a constrained structure, and no saddle.", "r²SCAN+rVV10": -3.72, "rev-vdW-DF2": -3.22, "optB88-vdW": -3.0}, {"member": "Si(NCO)₄ [tetrakis(isocyanato)silane]", "note": "Si(NCO)₄ → Si(NCO)₃* + NCO*.", "r²SCAN+rVV10": -3.05, "rev-vdW-DF2": -2.76, "optB88-vdW": -2.78}, {"member": "Si(OH)(OtBu)₃ [tris(tert-butoxy)(hydroxy)silane]", "note": "[C₆H₆N]* + Si(OH)(OtBu)₃ → OH* + [C₆H₆N]Si(OtBu)₃*, where the inhibitor's group is in square brackets.", "r²SCAN+rVV10": 0.02, "rev-vdW-DF2": 0.22, "optB88-vdW": -0.13}, {"member": "SiH₂(NEt₂)₂ [bis(diethylamino)silane]", "note": "SiH₂(NEt₂)₂ → SiH(NEt₂)₂* + H*.", "r²SCAN+rVV10": -2.79, "rev-vdW-DF2": -2.38, "optB88-vdW": -2.42}, {"member": "TaCl₅ [tantalum pentachloride]", "note": "TaCl₅ → its products* (Ta–Cl parted). It's taken to have no barrier, which DFT didn't test."}, {"member": "ZnEt₂ [diethylzinc]", "note": "ZnEt₂ → its products* (Zn–C parted). It's taken to have no barrier, which DFT didn't test."}]}]}